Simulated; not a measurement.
{"material": "Fm-3m Rb₂O(111) on I-42d ZnSiAs₂(110)", "family": "junctions of semiconductors and insulators", "design": {"substrate": "ZnSiAs2", "film": "Rb2O", "fit": 1}, "method": "One abrupt interface between two stoichiometric slabs in vacuum, at 0 K, with the film strained to the substrate. Indices are on the axes of each space group's standard setting. Each crystal was relaxed beforehand in r²SCAN+rVV10 in VASP. The learned potential PET-MAD ranked its faces and endings, and with D3 chose the arrangement, and but for magnetic metals and some other magnets set the film's thinning and inner displacements and each slab's far face, which DFT holds as they are. r²SCAN+rVV10 in our DFT code (PAW, 480 eV, dipole correction) relaxed up to 6 Å on each side of the interface, and the same atoms of each slab alone, for up to three pairs of endings. The values are those of the pair with the highest work of separation less the cost of its two cuts, which is the potential's less what the bare slabs gain in DFT. Band edges are those of the unstrained bulk crystals in HSE06, plus any spin–orbit shift from r²SCAN in VASP, lined up by the atoms' potentials in each slab's middle, and followed to the interface along any field there.", "check_against_measurements": {"summary": "The valence offsets were compared with published measurements on 103 pairs, whatever face was measured, and the conduction offsets on 40, many of them derived from measured gaps. They were 0.91 and 0.93 eV off (root mean square). Half of the valence offsets were within 0.38 eV, but 19 missed by over 1 eV, and the worst by 3.9 eV. Sorted afterwards, those with a face that is said to be made neutral by a partly filled plane, or with a warning of a field, did no better than predicting no change, and those with a gap of over 6 eV were about 1.2 eV off. The work and the dipole are unchecked. About a fifth of the library was added after this comparison: most of its magnets, ordered alloys and semimetals, every crystal of over 24 atoms, and those with Pr, Nd or a noble gas.", "properties": {"valence offset": {"bar": "missed, with a mean error in a change of 0.92 eV, against a bar of 0.35 and 1.76 for predicting no change", "least_change_taken_as_resolved": "0.95 eV"}, "conduction offset": {"bar": "missed, with a mean error in a change of 0.70 eV, against a bar of 0.35 and 1.42 for predicting no change", "least_change_taken_as_resolved": "0.95 eV"}}}, "known_limit": "Our DFT code often warns that a k-mesh, which is shifted off Γ, lacks the crystal's symmetry. For 107 bulk crystals with that warning, the HSE06 gaps were within 0.1 eV of VASP's. Its effect on the slabs is untested.", "warnings": ["Nothing tests how far the two crystals would react in time, or whether this interface could be grown. Other faces, endings or oxygen contents can give very different values."], "caution": "Some of these results are doubtful; see the notes after them.", "substrate": {"formula": "ZnSiAs2", "space_group": "I-42d", "lattice_lengths_A": [5.592, 5.592, 10.902], "face": "(110)", "cells_in_the_ending": 1, "outer_planes_before_relaxing": "ZnSiAs₂, ZnSiAs₂ at 2.0 Å", "on_the_relaxed_bare_face": "each element's outermost atom lies at a depth of 0.0 Å for As, 0.8 Å for Zn and 0.9 Å for Si", "hse06_gap_eV": 1.69, "r2scan_rvv10_gap_without_spin_orbit_coupling_eV": 1.37, "spin_orbit_coupling_included": true, "bare_ionisation_energy_eV": 5.37, "bare_electron_affinity_eV": 3.68}, "film": {"formula": "Rb2O", "space_group": "Fm-3m", "lattice_lengths_A": [6.706, 6.706, 6.706], "face": "(111)", "cells_in_the_ending": 1, "outer_planes_before_relaxing": "Rb, O at 1.0 Å, Rb at 1.9 Å", "on_the_relaxed_bare_face": "each element's outermost atom lies at a depth of 0.0 Å for Rb and 1.1 Å for O", "note": "The lattice lengths are the unstrained crystal's, and the bare levels the strained film's.", "hse06_gap_eV": 2.75, "r2scan_rvv10_gap_without_spin_orbit_coupling_eV": 1.77, "spin_orbit_coupling_included": true, "bare_ionisation_energy_eV": 2.23, "bare_electron_affinity_eV": -0.52}, "fit": "7 cells of Rb₂O(111) on 3 of ZnSiAs₂(110), with [1-21] along [1-10], in 129.3 Å² and 249 atoms; the film is strained by −1.5% and −3.7% in the plane and +4.3% along its normal", "values": {"valence_offset_eV": 0.31, "conduction_offset_eV": 1.36, "work_of_separation_J_per_m2": 0.41, "shortest_distance_across_A": 3.43, "interface_dipole_eV": -2.83, "alignment": "staggered (type II), with the lower conduction edge in ZnSiAs₂ and the higher valence edge in Rb₂O"}, "standard_errors": {}, "definitions": {"valence_offset_eV": "The film's valence edge less the substrate's.", "conduction_offset_eV": "The film's conduction edge less the substrate's.", "work_of_separation_J_per_m2": "The energy to part the interface into two relaxed slabs, with the film still strained.", "shortest_distance_across_A": "The shortest distance between an atom of the substrate and one of the film.", "interface_dipole_eV": "How far joining raises the film's levels against the substrate's, from where a common vacuum level puts them."}, "search": ["the learned potential PET-MAD, with D3's dispersion, relaxed 32 placings, and has a work of separation of 0.50 J/m² for this one", "ZnSiAs₂ ends, before relaxing and in one cell of its face, in ZnSiAs₂, ZnSiAs₂ at 2.0 Å", "Rb₂O ends, before relaxing and in one cell of its face, in Rb, O at 1.0 Å, Rb at 1.9 Å"], "other_endings": [], "bonding": "shortest distance across 3.43 Å (Rb–As, the film's atom first); contacts within 1.17 times their covalent radii and 0.7 Å of both atoms' shortest: Rb–As 8.5 per nm² at 3.43–3.94 Å, Rb–Zn 1.5 per nm² at 3.65–3.81 Å, Rb–Si 1.5 per nm² at 3.73–3.78 Å", "structure": {"cell_A": [[4.643, 6.401, 0.0], [-15.559, 6.401, 0.0], [0.0, 0.0, 57.6]], "symbols": "As Zn Si As As Zn Si As As Zn Si As As Zn Si As As Zn Si As As Zn Si As As Zn Si As As Zn Si As As Zn Si As As Zn Si As As Zn Si As As Zn Si As As Zn Si As As Zn Si As As Zn Si As As Zn Si As As Zn Si As As Zn Si As As Zn Si As As Zn Si As As Zn Si As As Zn Si As As Zn Si As As Zn Si As As Zn Si As As Zn Si As As Zn Si As As Zn Si As As Zn Si As As Zn Si As As Zn Si As As Zn Si As As Zn Si As As Zn Si As As Zn Si As As Zn Si As Rb O Rb Rb O Rb Rb O Rb Rb O Rb Rb O Rb Rb O Rb Rb O Rb Rb O Rb Rb O Rb Rb O Rb Rb O Rb Rb O Rb Rb O Rb Rb O Rb Rb O Rb Rb O Rb Rb O Rb Rb O Rb Rb O Rb Rb O Rb Rb O Rb Rb O Rb Rb O Rb Rb O Rb Rb O Rb Rb O Rb Rb O Rb Rb O Rb Rb O Rb Rb O Rb Rb O Rb Rb O Rb Rb O Rb Rb O Rb Rb O Rb", "substrate_atoms": 144, "positions_from_the_learned_potential_A": [[-7.45, 10.34, 6.85], [-2.8, 9.41, 7.65], [-5.17, 6.02, 7.68], [-3.1, 7.0, 7.16], [-6.55, 7.2, 9.15], [-6.56, 9.67, 9.1], [-2.06, 6.39, 9.19], [-8.88, 4.02, 9.29], [-3.14, 7.22, 11.14], [-5.44, 6.41, 11.21], [-3.14, 9.58, 11.2], [-7.63, 10.36, 11.22], [-8.91, 3.96, 13.12], [-2.09, 6.4, 13.17], [-6.5, 9.6, 13.17], [-6.53, 7.24, 13.22], [-7.58, 10.44, 15.09], [-7.78, 3.2, 15.14], [-5.46, 6.4, 15.14], [-3.22, 7.16, 15.19], [-6.59, 7.16, 17.07], [-6.5, 9.6, 17.12], [-2.09, 6.4, 17.12], [-8.85, 4.04, 17.17], [-3.16, 7.24, 19.05], [-5.46, 6.4, 19.1], [-7.78, 3.2, 19.1], [-7.64, 10.36, 19.15], [-8.91, 3.96, 21.02], [-2.09, 6.4, 21.07], [-6.5, 9.6, 21.07], [-6.53, 7.24, 21.12], [-7.58, 10.44, 23.0], [-7.78, 3.2, 23.05], [-5.46, 6.4, 23.05], [-3.22, 7.16, 23.1], [-6.59, 7.16, 25.01], [-6.48, 9.6, 24.99], [-2.1, 6.39, 25.01], [-8.83, 4.03, 25.08], [-3.18, 7.24, 26.94], [-5.51, 6.48, 27.1], [-7.73, 3.2, 27.02], [-7.59, 10.39, 27.07], [-8.78, 3.83, 29.05], [-8.45, 6.22, 28.48], [-6.25, 9.28, 28.6], [-6.4, 7.12, 29.34], [1.37, 3.94, 6.85], [-9.53, 9.41, 7.65], [-11.9, 6.02, 7.68], [-9.83, 7.0, 7.16], [-13.29, 7.2, 9.15], [2.26, 3.27, 9.1], [-8.79, 6.39, 9.19], [-10.97, 10.42, 9.29], [-9.87, 7.22, 11.14], [-12.17, 6.41, 11.21], [-9.87, 9.58, 11.2], [1.19, 3.96, 11.22], [-11.0, 10.36, 13.12], [-8.82, 6.4, 13.17], [2.32, 3.2, 13.17], [-13.27, 7.24, 13.22], [1.25, 4.04, 15.09], [-9.87, 9.6, 15.14], [-12.19, 6.4, 15.14], [-9.96, 7.16, 15.19], [-13.32, 7.16, 17.07], [2.32, 3.2, 17.12], [-8.82, 6.4, 17.12], [-10.94, 10.44, 17.17], [-9.9, 7.24, 19.05], [-12.19, 6.4, 19.1], [-9.87, 9.6, 19.1], [1.19, 3.96, 19.15], [-11.0, 10.36, 21.02], [-8.82, 6.4, 21.07], [2.32, 3.2, 21.07], [-13.27, 7.24, 21.12], [1.25, 4.04, 23.0], [-9.87, 9.6, 23.05], [-12.19, 6.4, 23.05], [-9.96, 7.16, 23.1], [-13.32, 7.16, 25.01], [-13.2, 9.6, 24.98], [-8.83, 6.39, 25.0], [-10.92, 10.43, 25.09], [-9.94, 7.24, 26.92], [-12.26, 6.47, 27.12], [-9.82, 9.6, 27.01], [1.23, 4.0, 27.04], [-10.88, 10.21, 29.05], [-10.57, 12.61, 28.54], [-12.99, 9.27, 28.55], [-13.16, 7.15, 29.36], [-5.36, 3.94, 6.85], [-0.71, 3.01, 7.65], [1.56, 6.02, 7.68], [-1.01, 0.6, 7.16], [0.18, 7.2, 9.15], [-4.47, 3.27, 9.1], [-15.52, 6.39, 9.19], [-2.14, 4.02, 9.29], [-1.05, 0.82, 11.14], [1.29, 6.41, 11.21], [-1.05, 3.18, 11.2], [-5.54, 3.96, 11.22], [-2.18, 3.96, 13.12], [-0.0, 0.0, 13.17], [-4.41, 3.2, 13.17], [0.2, 7.24, 13.22], [-5.49, 4.04, 15.09], [-1.05, 3.2, 15.14], [1.28, 6.4, 15.14], [-1.13, 0.76, 15.19], [0.14, 7.16, 17.07], [-4.41, 3.2, 17.12], [-0.0, 0.0, 17.12], [-2.12, 4.04, 17.17], [-1.07, 0.84, 19.05], [1.28, 6.4, 19.1], [-1.05, 3.2, 19.1], [-5.54, 3.96, 19.15], [-2.18, 3.96, 21.02], [-0.0, 0.0, 21.07], [-4.41, 3.2, 21.07], [0.2, 7.24, 21.12], [-5.49, 4.04, 23.0], [-1.05, 3.2, 23.05], [1.28, 6.4, 23.05], [-1.13, 0.76, 23.1], [0.14, 7.16, 25.0], [-4.38, 3.2, 24.98], [4.64, 6.4, 25.01], [-2.09, 4.03, 25.09], [-1.09, 0.84, 26.94], [1.23, 6.48, 27.08], [-1.0, 3.21, 27.03], [-5.5, 4.01, 27.04], [-2.05, 3.84, 29.07], [-1.7, 6.25, 28.54], [-4.15, 2.9, 28.57], [0.38, 7.17, 29.32], [-4.62, 8.32, 50.75], [-1.95, 8.04, 49.53], [-3.49, 5.9, 48.54], [-1.93, 8.05, 46.51], [-3.47, 5.93, 45.47], [-4.59, 8.36, 44.46], [-3.47, 5.93, 42.44], [-4.59, 8.37, 41.44], [-1.92, 8.06, 40.42], [-4.58, 8.37, 38.41], [-1.92, 8.06, 37.4], [-3.47, 5.94, 36.26], [-1.87, 8.11, 34.19], [-3.46, 5.93, 33.34], [-4.52, 8.37, 32.09], [-8.4, 11.06, 50.75], [-10.37, 4.38, 49.53], [-7.27, 8.64, 48.54], [-10.35, 4.4, 46.51], [-7.25, 8.67, 45.47], [-8.37, 11.11, 44.46], [-7.25, 8.67, 42.44], [-8.37, 11.11, 41.44], [-10.35, 4.4, 40.42], [-8.37, 11.11, 38.41], [-10.35, 4.4, 37.4], [-7.22, 8.68, 36.3], [-10.33, 4.42, 34.19], [-7.27, 8.68, 33.42], [-8.41, 11.08, 32.0], [-8.83, 6.49, 50.75], [-6.16, 6.21, 49.53], [-7.7, 4.07, 48.54], [-6.14, 6.23, 46.51], [-7.68, 4.1, 45.47], [-8.8, 6.54, 44.46], [-7.68, 4.1, 42.44], [-8.8, 6.54, 41.44], [-6.13, 6.23, 40.42], [-8.8, 6.54, 38.41], [-6.13, 6.23, 37.4], [-7.69, 4.11, 36.28], [-6.13, 6.27, 34.23], [-7.63, 4.14, 33.4], [-8.83, 6.64, 32.06], [-1.27, 1.01, 50.75], [-14.15, 7.12, 49.53], [-11.06, 11.38, 48.54], [-14.13, 7.14, 46.51], [-11.03, 11.41, 45.47], [-1.23, 1.05, 44.46], [-11.03, 11.42, 42.44], [-1.23, 1.05, 41.44], [-14.13, 7.15, 40.42], [-1.23, 1.05, 38.41], [-14.13, 7.15, 37.4], [-11.04, 11.43, 36.29], [-14.15, 7.15, 34.19], [-10.97, 11.39, 33.37], [-1.27, 1.25, 31.85], [-12.61, 9.24, 50.75], [-9.94, 8.95, 49.53], [-11.49, 6.81, 48.54], [-9.92, 8.97, 46.51], [-11.46, 6.84, 45.47], [-12.58, 9.28, 44.46], [-11.46, 6.84, 42.44], [-12.58, 9.28, 41.44], [-9.92, 8.97, 40.42], [-12.58, 9.28, 38.41], [-9.92, 8.98, 37.4], [-11.49, 6.83, 36.28], [-9.87, 9.0, 34.32], [-11.43, 6.86, 33.45], [-12.46, 9.25, 32.17], [-5.05, 3.75, 50.75], [-2.38, 3.47, 49.53], [0.72, 7.73, 48.54], [-2.36, 3.48, 46.51], [0.74, 7.76, 45.47], [-5.02, 3.79, 44.46], [0.75, 7.76, 42.44], [-5.02, 3.79, 41.44], [-2.35, 3.49, 40.42], [-5.01, 3.8, 38.41], [-2.35, 3.49, 37.4], [0.74, 7.75, 36.29], [-2.36, 3.5, 34.26], [0.78, 7.81, 33.41], [-5.0, 3.92, 31.99], [-0.84, 5.58, 50.75], [1.84, 5.3, 49.53], [0.29, 3.15, 48.54], [1.86, 5.31, 46.51], [0.31, 3.18, 45.47], [-0.8, 5.62, 44.46], [0.32, 3.19, 42.44], [-0.8, 5.62, 41.44], [1.86, 5.32, 40.42], [-0.8, 5.62, 38.41], [1.86, 5.32, 37.4], [0.33, 3.2, 36.25], [1.93, 5.38, 34.14], [0.31, 3.2, 33.37], [-0.8, 5.58, 32.15]], "relaxed_positions_A": [[-7.45, 10.34, 6.85], [-2.8, 9.41, 7.65], [-5.17, 6.02, 7.68], [-3.1, 7.0, 7.16], [-6.55, 7.2, 9.15], [-6.56, 9.67, 9.1], [-2.06, 6.39, 9.19], [-8.88, 4.02, 9.29], [-3.14, 7.22, 11.14], [-5.44, 6.41, 11.21], [-3.14, 9.58, 11.2], [-7.63, 10.36, 11.22], [-8.91, 3.96, 13.12], [-2.09, 6.4, 13.17], [-6.5, 9.6, 13.17], [-6.53, 7.24, 13.22], [-7.58, 10.44, 15.09], [-7.78, 3.2, 15.14], [-5.46, 6.4, 15.14], [-3.22, 7.16, 15.19], [-6.59, 7.16, 17.07], [-6.5, 9.6, 17.12], [-2.09, 6.4, 17.12], [-8.85, 4.04, 17.17], [-3.16, 7.24, 19.05], [-5.46, 6.4, 19.1], [-7.78, 3.2, 19.1], [-7.64, 10.36, 19.15], [-8.91, 3.96, 21.02], [-2.09, 6.4, 21.07], [-6.5, 9.6, 21.07], [-6.53, 7.24, 21.12], [-7.58, 10.44, 23.0], [-7.78, 3.2, 23.05], [-5.46, 6.4, 23.05], [-3.22, 7.16, 23.1], [-6.59, 7.15, 25.01], [-6.47, 9.6, 25.0], [-2.1, 6.39, 25.02], [-8.82, 4.02, 25.09], [-3.18, 7.23, 26.94], [-5.51, 6.48, 27.13], [-7.74, 3.2, 27.04], [-7.58, 10.39, 27.06], [-8.78, 3.83, 29.07], [-8.42, 6.2, 28.47], [-6.23, 9.28, 28.58], [-6.4, 7.14, 29.36], [1.37, 3.94, 6.85], [-9.53, 9.41, 7.65], [-11.9, 6.02, 7.68], [-9.83, 7.0, 7.16], [-13.29, 7.2, 9.15], [2.26, 3.27, 9.1], [-8.79, 6.39, 9.19], [-10.97, 10.42, 9.29], [-9.87, 7.22, 11.14], [-12.17, 6.41, 11.21], [-9.87, 9.58, 11.2], [1.19, 3.96, 11.22], [-11.0, 10.36, 13.12], [-8.82, 6.4, 13.17], [2.32, 3.2, 13.17], [-13.27, 7.24, 13.22], [1.25, 4.04, 15.09], [-9.87, 9.6, 15.14], [-12.19, 6.4, 15.14], [-9.96, 7.16, 15.19], [-13.32, 7.16, 17.07], [2.32, 3.2, 17.12], [-8.82, 6.4, 17.12], [-10.94, 10.44, 17.17], [-9.9, 7.24, 19.05], [-12.19, 6.4, 19.1], [-9.87, 9.6, 19.1], [1.19, 3.96, 19.15], [-11.0, 10.36, 21.02], [-8.82, 6.4, 21.07], [2.32, 3.2, 21.07], [-13.27, 7.24, 21.12], [1.25, 4.04, 23.0], [-9.87, 9.6, 23.05], [-12.19, 6.4, 23.05], [-9.96, 7.16, 23.1], [-13.32, 7.15, 25.01], [-13.2, 9.6, 25.0], [-8.83, 6.38, 25.01], [-10.91, 10.43, 25.09], [-9.92, 7.23, 26.93], [-12.26, 6.47, 27.14], [-9.82, 9.6, 27.04], [1.24, 4.02, 27.04], [-10.87, 10.21, 29.07], [-10.53, 12.59, 28.52], [-12.93, 9.24, 28.47], [-13.15, 7.16, 29.37], [-5.36, 3.94, 6.85], [-0.71, 3.01, 7.65], [1.56, 6.02, 7.68], [-1.01, 0.6, 7.16], [0.18, 7.2, 9.15], [-4.47, 3.27, 9.1], [-15.52, 6.39, 9.19], [-2.14, 4.02, 9.29], [-1.05, 0.82, 11.14], [1.29, 6.41, 11.21], [-1.05, 3.18, 11.2], [-5.54, 3.96, 11.22], [-2.18, 3.96, 13.12], [0.0, 0.0, 13.17], [-4.41, 3.2, 13.17], [0.2, 7.24, 13.22], [-5.49, 4.04, 15.09], [-1.05, 3.2, 15.14], [1.28, 6.4, 15.14], [-1.13, 0.76, 15.19], [0.14, 7.16, 17.07], [-4.41, 3.2, 17.12], [0.0, 0.0, 17.12], [-2.12, 4.04, 17.17], [-1.07, 0.84, 19.05], [1.28, 6.4, 19.1], [-1.05, 3.2, 19.1], [-5.54, 3.96, 19.15], [-2.18, 3.96, 21.02], [0.0, 0.0, 21.07], [-4.41, 3.2, 21.07], [0.2, 7.24, 21.12], [-5.49, 4.04, 23.0], [-1.05, 3.2, 23.05], [1.28, 6.4, 23.05], [-1.13, 0.76, 23.1], [0.14, 7.16, 25.0], [-4.37, 3.2, 25.0], [4.64, 6.39, 25.01], [-2.08, 4.03, 25.1], [-1.09, 0.83, 26.94], [1.22, 6.5, 27.13], [-0.99, 3.21, 27.04], [-5.5, 4.0, 27.05], [-2.05, 3.83, 29.07], [-1.67, 6.23, 28.52], [-4.09, 2.85, 28.47], [0.37, 7.18, 29.38], [-4.62, 8.31, 50.69], [-1.95, 8.03, 49.47], [-3.5, 5.89, 48.48], [-1.93, 8.05, 46.45], [-3.47, 5.92, 45.41], [-4.59, 8.36, 44.39], [-3.47, 5.92, 42.38], [-4.59, 8.36, 41.37], [-1.93, 8.05, 40.36], [-4.59, 8.36, 38.35], [-1.93, 8.05, 37.34], [-3.47, 5.93, 36.27], [-1.87, 8.1, 34.23], [-3.46, 5.93, 33.4], [-4.51, 8.38, 32.11], [-8.41, 11.06, 50.69], [-10.38, 4.37, 49.47], [-7.28, 8.63, 48.48], [-10.36, 4.39, 46.45], [-7.26, 8.66, 45.41], [-8.37, 11.1, 44.39], [-7.25, 8.66, 42.38], [-8.37, 11.1, 41.37], [-10.35, 4.39, 40.36], [-8.37, 11.1, 38.35], [-10.35, 4.39, 37.34], [-7.23, 8.66, 36.29], [-10.34, 4.42, 34.23], [-7.26, 8.69, 33.42], [-8.37, 11.07, 31.99], [-8.84, 6.48, 50.69], [-6.16, 6.2, 49.47], [-7.71, 4.06, 48.48], [-6.14, 6.22, 46.45], [-7.69, 4.09, 45.41], [-8.8, 6.53, 44.39], [-7.68, 4.09, 42.38], [-8.8, 6.53, 41.37], [-6.14, 6.22, 40.36], [-8.8, 6.53, 38.35], [-6.14, 6.22, 37.34], [-7.69, 4.1, 36.28], [-6.12, 6.26, 34.24], [-7.65, 4.12, 33.41], [-8.81, 6.62, 32.07], [-1.27, 1.0, 50.69], [-14.16, 7.12, 49.47], [-11.06, 11.38, 48.48], [-14.14, 7.13, 46.45], [-11.04, 11.41, 45.41], [-1.24, 1.04, 44.39], [-11.04, 11.41, 42.38], [-1.24, 1.04, 41.37], [-14.13, 7.14, 40.36], [-1.24, 1.04, 38.35], [-14.13, 7.14, 37.34], [-11.04, 11.42, 36.29], [-14.15, 7.14, 34.18], [-10.99, 11.39, 33.39], [-1.27, 1.23, 31.88], [-12.62, 9.23, 50.69], [-9.94, 8.94, 49.47], [-11.49, 6.8, 48.48], [-9.93, 8.96, 46.45], [-11.47, 6.83, 45.41], [-12.59, 9.27, 44.39], [-11.47, 6.83, 42.38], [-12.59, 9.27, 41.37], [-9.92, 8.96, 40.36], [-12.58, 9.27, 38.35], [-9.92, 8.97, 37.34], [-11.49, 6.83, 36.28], [-9.87, 9.0, 34.32], [-11.44, 6.85, 33.44], [-12.48, 9.27, 32.17], [-5.05, 3.74, 50.69], [-2.38, 3.46, 49.47], [0.72, 7.72, 48.48], [-2.36, 3.47, 46.45], [0.74, 7.75, 45.41], [-5.02, 3.78, 44.39], [0.74, 7.75, 42.38], [-5.02, 3.78, 41.37], [-2.36, 3.48, 40.36], [-5.02, 3.79, 38.35], [-2.36, 3.48, 37.34], [0.74, 7.73, 36.29], [-2.38, 3.48, 34.28], [0.76, 7.77, 33.42], [-5.04, 3.9, 31.97], [-0.84, 5.57, 50.69], [1.83, 5.29, 49.47], [0.29, 3.15, 48.48], [1.85, 5.3, 46.45], [0.31, 3.18, 45.41], [-0.81, 5.61, 44.39], [0.31, 3.18, 42.38], [-0.81, 5.61, 41.37], [1.86, 5.31, 40.36], [-0.81, 5.62, 38.35], [1.86, 5.31, 37.34], [0.33, 3.18, 36.25], [1.92, 5.37, 34.19], [0.29, 3.2, 33.4], [-0.8, 5.56, 32.17]], "largest_force_eV_per_A": 0.043}, "notes_on_the_results": {"warnings": ["The slab of ZnSiAs₂ carries a field, by which its levels are put 0.13 eV lower at the interface than in its middle. The values are less sure for that.", "Alone, the slab of Rb₂O has states deep in its gap, as a face that isn't fully reconstructed does. Its bare levels, the dipole and the work may therefore be far from a real surface's, and so may the line-up where the crystals hardly bond.", "The joined cell has next to no gap in r²SCAN, so the offsets depend on how the states there are filled."]}, "run_times": ["structure search with the learned potential PET-MAD and D3 (249 atoms): 454 s on 16 vCPUs (AMD EPYC).", "r²SCAN+rVV10 potentials and edges of a bulk crystal in our DFT code, 2 runs (3 to 8 atoms): 8 to 9 s each on 16 vCPUs (AMD EPYC, Intel Xeon).", "HSE06 band edges of a bulk crystal in our DFT code, 2 runs (3 to 8 atoms): 5 to 18 s each on 16 vCPUs (AMD EPYC, Intel Xeon).", "r²SCAN+rVV10 relaxation of a slab in our DFT code, 2 runs (144 to 249 atoms): 333 to 2,864 s each on 16 vCPUs (Intel Xeon).", "r²SCAN+rVV10 single point of a slab in our DFT code (249 atoms): 799 s on 60 vCPUs (Intel Xeon).", "r²SCAN+rVV10 single point of a slab in our DFT code (144 atoms): 350 s on 16 vCPUs (Intel Xeon).", "r²SCAN+rVV10 relaxation of a slab in our DFT code (105 atoms): 552 s on 16 vCPUs (Intel Xeon).", "r²SCAN+rVV10 single point of a slab in our DFT code (105 atoms): 564 s on 16 vCPUs (Intel Xeon)."]}